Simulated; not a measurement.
{"material": "F-43m BN(110) on C2/m SrBi₂O₄(100)", "family": "junctions of semiconductors and insulators", "design": {"substrate": "SrBi2O4", "film": "BN F-43m", "fit": 1}, "method": "One abrupt interface between two stoichiometric slabs in vacuum, at 0 K, with the film strained to the substrate. Indices are on the axes of each space group's standard setting. Each crystal was relaxed beforehand in r²SCAN+rVV10 in VASP. The learned potential PET-MAD ranked its faces and endings, and with D3 chose the arrangement, and but for magnetic metals and some other magnets set the film's thinning and inner displacements and each slab's far face, which DFT holds as they are. r²SCAN+rVV10 in our DFT code (PAW, 480 eV, dipole correction) relaxed up to 6 Å on each side of the interface, and the same atoms of each slab alone, for up to three pairs of endings. The values are those of the pair with the highest work of separation less the cost of its two cuts, which is the potential's less what the bare slabs gain in DFT. Band edges are those of the unstrained bulk crystals in HSE06, plus any spin–orbit shift from r²SCAN in VASP, lined up by the atoms' potentials in each slab's middle, and followed to the interface along any field there.", "check_against_measurements": {"summary": "The valence offsets were compared with published measurements on 103 pairs, whatever face was measured, and the conduction offsets on 40, many of them derived from measured gaps. They were 0.91 and 0.93 eV off (root mean square). Half of the valence offsets were within 0.38 eV, but 19 missed by over 1 eV, and the worst by 3.9 eV. Sorted afterwards, those with a face that is said to be made neutral by a partly filled plane, or with a warning of a field, did no better than predicting no change, and those with a gap of over 6 eV were about 1.2 eV off. The work and the dipole are unchecked. About a fifth of the library was added after this comparison: most of its magnets, ordered alloys and semimetals, every crystal of over 24 atoms, and those with Pr, Nd or a noble gas.", "properties": {"valence offset": {"bar": "missed, with a mean error in a change of 0.92 eV, against a bar of 0.35 and 1.76 for predicting no change", "least_change_taken_as_resolved": "0.95 eV"}, "conduction offset": {"bar": "missed, with a mean error in a change of 0.70 eV, against a bar of 0.35 and 1.42 for predicting no change", "least_change_taken_as_resolved": "0.95 eV"}}}, "known_limit": "Our DFT code often warns that a k-mesh, which is shifted off Γ, lacks the crystal's symmetry. For 107 bulk crystals with that warning, the HSE06 gaps were within 0.1 eV of VASP's. Its effect on the slabs is untested.", "warnings": ["Nothing tests how far the two crystals would react in time, or whether this interface could be grown. Other faces, endings or oxygen contents can give very different values."], "substrate": {"formula": "SrBi2O4", "space_group": "C2/m", "lattice_lengths_A": [19.207, 4.337, 6.036], "face": "(100)", "cells_in_the_ending": 1, "outer_planes_before_relaxing": "BiO₂, Bi at 0.4 Å, O at 1.9 Å, O at 2.5 Å", "on_the_relaxed_bare_face": "each element's outermost atom lies at a depth of 0.0 Å for Bi, 0.3 Å for O and 3.1 Å for Sr", "hse06_gap_eV": 3.53, "r2scan_rvv10_gap_without_spin_orbit_coupling_eV": 2.99, "spin_orbit_coupling_included": true, "bare_ionisation_energy_eV": 5.38, "bare_electron_affinity_eV": 1.85}, "film": {"formula": "BN", "space_group": "F-43m", "lattice_lengths_A": [3.611, 3.611, 3.611], "face": "(110)", "cells_in_the_ending": 1, "outer_planes_before_relaxing": "BN, BN at 1.3 Å, BN at 2.6 Å", "on_the_relaxed_bare_face": "each element's outermost atom lies at a depth of 0.0 Å for N and 0.2 Å for B", "note": "The lattice lengths are the unstrained crystal's, and the bare levels the strained film's.", "hse06_gap_eV": 5.79, "r2scan_rvv10_gap_without_spin_orbit_coupling_eV": 4.96, "spin_orbit_coupling_included": false, "bare_ionisation_energy_eV": 7.88, "bare_electron_affinity_eV": 2.09}, "fit": "3 cells of BN(110) on 1 of SrBi₂O₄(100), with [1-1-2] along [010], in 26.2 Å² and 94 atoms; the film is strained by −1.9% and −3.5% in the plane and +0.6% along its normal", "values": {"valence_offset_eV": -0.2, "conduction_offset_eV": 2.06, "work_of_separation_J_per_m2": 0.65, "shortest_distance_across_A": 1.54, "interface_dipole_eV": 2.29, "alignment": "straddling (type I), with the lower conduction edge in SrBi₂O₄ and the higher valence edge in SrBi₂O₄"}, "standard_errors": {}, "definitions": {"valence_offset_eV": "The film's valence edge less the substrate's.", "conduction_offset_eV": "The film's conduction edge less the substrate's.", "work_of_separation_J_per_m2": "The energy to part the interface into two relaxed slabs, with the film still strained.", "shortest_distance_across_A": "The shortest distance between an atom of the substrate and one of the film.", "interface_dipole_eV": "How far joining raises the film's levels against the substrate's, from where a common vacuum level puts them."}, "search": ["the learned potential PET-MAD, with D3's dispersion, relaxed 32 placings, and has a work of separation of 0.83 J/m² for this one", "SrBi₂O₄ ends, before relaxing and in one cell of its face, in BiO₂, Bi at 0.4 Å, O at 1.9 Å, O at 2.5 Å", "BN ends, before relaxing and in one cell of its face, in BN, BN at 1.3 Å, BN at 2.6 Å"], "other_endings": [], "bonding": "shortest distance across 1.54 Å (B–O, the film's atom first); contacts within 1.17 times their covalent radii and 0.7 Å of both atoms' shortest: B–O 3.8 per nm² at 1.54 Å", "structure": {"cell_A": [[4.337, 0.0, 0.0], [0.0, 6.036, 0.0], [0.0, 0.0, 44.8]], "symbols": "Bi O O Bi O O Sr Sr O O Bi O O Bi Bi O O Bi O O Sr Sr O O Bi O O Bi B N B N B N B N B N B N B N B N B N B N B N B N B N B N B N B N B N B N B N B N B N B N B N B N B N B N B N B N B N B N B N B N B N", "substrate_atoms": 28, "positions_from_the_learned_potential_A": [[2.17, 3.1, 6.71], [0.0, 3.73, 7.0], [2.17, 5.21, 7.05], [4.34, 5.89, 7.13], [2.17, 2.38, 8.6], [0.0, 5.84, 9.14], [0.0, 3.43, 9.76], [2.17, 0.56, 10.29], [2.17, 4.19, 10.91], [0.0, 1.6, 11.45], [2.17, 4.11, 12.93], [0.0, 4.8, 13.08], [2.17, 0.24, 13.08], [4.34, 0.89, 13.37], [0.0, 3.79, 16.26], [2.17, 4.43, 16.54], [0.0, 5.92, 16.55], [2.17, 0.56, 16.7], [4.34, 3.08, 18.17], [2.17, 0.41, 18.7], [2.18, 4.08, 19.33], [0.01, 1.19, 19.83], [4.24, 4.91, 20.78], [2.2, 2.18, 20.85], [4.32, 5.1, 22.83], [2.31, 5.84, 23.71], [0.05, 1.16, 22.52], [2.19, 1.99, 22.87], [1.79, 5.42, 37.86], [1.97, 4.03, 38.09], [1.22, 3.51, 36.82], [4.12, 4.02, 36.8], [3.39, 3.52, 35.48], [1.94, 4.01, 35.5], [1.22, 3.52, 34.22], [4.11, 4.01, 34.22], [1.95, 5.53, 32.94], [1.94, 4.01, 32.94], [1.22, 3.52, 31.65], [4.11, 4.01, 31.65], [3.39, 3.52, 30.37], [1.94, 4.01, 30.37], [1.22, 3.52, 29.09], [4.11, 4.01, 29.09], [3.39, 3.52, 27.83], [1.94, 4.01, 27.81], [1.23, 3.53, 26.49], [4.13, 4.03, 26.52], [3.23, 3.42, 25.5], [1.96, 4.0, 25.24], [3.24, 3.41, 37.86], [3.42, 2.02, 38.09], [2.67, 1.5, 36.82], [1.23, 2.01, 36.8], [0.5, 1.5, 35.48], [3.39, 2.0, 35.5], [2.67, 1.51, 34.22], [1.22, 2.0, 34.22], [3.39, 3.52, 32.94], [3.39, 2.0, 32.94], [2.67, 1.51, 31.65], [1.22, 2.0, 31.65], [0.5, 1.51, 30.37], [3.39, 2.0, 30.37], [2.67, 1.51, 29.09], [1.22, 2.0, 29.09], [0.5, 1.5, 27.84], [3.39, 2.0, 27.81], [2.66, 1.49, 26.52], [1.23, 2.01, 26.52], [0.34, 1.39, 25.49], [3.43, 2.04, 25.25], [0.35, 1.4, 37.86], [0.53, 0.0, 38.09], [4.11, 5.53, 36.82], [2.68, 6.03, 36.8], [1.94, 5.53, 35.48], [0.5, 6.03, 35.5], [4.11, 5.53, 34.22], [2.67, 6.03, 34.22], [0.5, 1.51, 32.94], [0.5, 6.03, 32.94], [4.11, 5.53, 31.65], [2.67, 6.03, 31.65], [1.95, 5.53, 30.37], [0.5, 6.03, 30.37], [4.11, 5.53, 29.09], [2.67, 6.03, 29.09], [1.95, 5.53, 27.79], [0.5, 6.03, 27.81], [4.11, 5.54, 26.5], [2.67, 6.03, 26.48], [1.89, 5.49, 25.12], [0.5, 0.01, 25.25]], "relaxed_positions_A": [[2.17, 3.1, 6.71], [0.0, 3.73, 7.0], [2.17, 5.21, 7.05], [4.34, 5.89, 7.13], [2.17, 2.38, 8.6], [0.0, 5.84, 9.14], [0.0, 3.43, 9.76], [2.17, 0.56, 10.29], [2.17, 4.19, 10.91], [0.0, 1.6, 11.45], [2.17, 4.11, 12.93], [0.0, 4.8, 13.08], [2.17, 0.24, 13.08], [4.34, 0.89, 13.37], [0.0, 3.79, 16.26], [2.17, 4.43, 16.54], [0.0, 5.92, 16.55], [2.17, 0.56, 16.7], [4.34, 3.08, 18.17], [2.17, 0.42, 18.69], [2.18, 4.09, 19.35], [0.01, 1.19, 19.84], [4.27, 4.9, 20.77], [2.21, 2.16, 20.84], [4.32, 5.1, 22.85], [2.3, 5.84, 23.68], [0.04, 1.15, 22.51], [2.16, 1.97, 22.87], [1.79, 5.44, 37.87], [1.97, 4.04, 38.11], [1.22, 3.53, 36.84], [4.12, 4.04, 36.82], [3.39, 3.53, 35.49], [1.94, 4.03, 35.51], [1.22, 3.53, 34.23], [4.11, 4.03, 34.23], [1.94, 5.55, 32.95], [1.94, 4.03, 32.95], [1.22, 3.53, 31.67], [4.11, 4.03, 31.67], [3.39, 3.53, 30.38], [1.94, 4.03, 30.38], [1.22, 3.53, 29.1], [4.11, 4.03, 29.1], [3.38, 3.53, 27.84], [1.94, 4.03, 27.81], [1.22, 3.54, 26.49], [4.12, 4.04, 26.52], [3.24, 3.44, 25.5], [1.96, 4.01, 25.23], [3.23, 3.42, 37.87], [3.42, 2.03, 38.11], [2.66, 1.52, 36.84], [1.23, 2.03, 36.82], [0.49, 1.52, 35.49], [3.38, 2.02, 35.51], [2.66, 1.52, 34.23], [1.22, 2.02, 34.23], [3.39, 3.53, 32.95], [3.38, 2.02, 32.95], [2.66, 1.52, 31.67], [1.22, 2.02, 31.67], [0.5, 1.52, 30.38], [3.38, 2.02, 30.38], [2.66, 1.52, 29.1], [1.22, 2.02, 29.1], [0.49, 1.51, 27.84], [3.38, 2.02, 27.82], [2.65, 1.5, 26.51], [1.22, 2.02, 26.52], [0.34, 1.41, 25.49], [3.43, 2.05, 25.25], [0.34, 1.41, 37.87], [0.52, 0.02, 38.11], [4.11, 5.54, 36.84], [2.67, 6.05, 36.82], [1.94, 5.54, 35.49], [0.49, 6.04, 35.51], [4.11, 5.55, 34.23], [2.66, 6.04, 34.23], [0.5, 1.52, 32.95], [0.49, 6.04, 32.95], [4.11, 5.55, 31.67], [2.66, 6.04, 31.67], [1.94, 5.55, 30.38], [0.49, 6.04, 30.38], [4.11, 5.55, 29.1], [2.66, 6.04, 29.1], [1.94, 5.54, 27.79], [0.49, 6.04, 27.82], [4.1, 5.55, 26.49], [2.67, 6.04, 26.48], [1.89, 5.5, 25.13], [0.5, 0.02, 25.24]], "largest_force_eV_per_A": 0.071}, "run_times": ["structure search with the learned potential PET-MAD and D3 (94 atoms): 191 s on 16 vCPUs (Intel Xeon).", "r²SCAN+rVV10 potentials and edges of a bulk crystal in our DFT code, 2 runs (2 to 14 atoms): 5 to 9 s each on 16 vCPUs (AMD EPYC).", "HSE06 band edges of a bulk crystal in our DFT code, 2 runs (2 to 14 atoms): 6 to 13 s each on 16 vCPUs (AMD EPYC).", "r²SCAN+rVV10 relaxation of a slab in our DFT code, 3 runs (28 to 94 atoms): 34 to 306 s each on 16 vCPUs (AMD EPYC, Intel Xeon).", "r²SCAN+rVV10 single point of a slab in our DFT code, 3 runs (28 to 94 atoms): 15 to 70 s each on 16 vCPUs (AMD EPYC, Intel Xeon)."]}